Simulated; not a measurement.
{"formula": "GdBi3V4O16", "space_group": "C222", "property": "Bader charges", "method": {"name": "r²SCAN, with Bader's analysis of the density", "program": "our DFT code", "known_error": "In our tests on over 100 crystals, our DFT code's and VASP's mean charges of an element differed by 0.01 e in the median, and by about 0.3 e at most, in perchlorates, where our DFT code's match a calculation with all the electrons."}, "notes": ["A Bader charge is not an oxidation state: in a salt it's usually smaller, and in an alloy it also counts how the atoms share the space.", "Our own script averages the atoms' charges, and gives any maximum of the density on a bond between two like atoms of a non-metal or metalloid to those atoms.", "The values leave out spin–orbit coupling.", "The remaining notes are on the crystal's structure and ground state.", "With spin–orbit coupling a gap in r²SCAN is usually too narrow, so it needn't be nearer the real one than the gap without.", "r²SCAN can choose the wrong magnetic order, or give one to a crystal that really has none."], "caution": "The crystal's structure or ground state is in some doubt; see the notes after the results.", "values": {"mean_charges_e": {"Gd": 2.26, "Bi": 2.16, "V": 2.26, "O": -1.11}, "mean_basin_volumes_Å3": {"Gd": 14.1, "Bi": 16.1, "V": 7.5, "O": 15.5}}, "structure": {"cell": {"a": 6.415, "b": 10.296, "c": 10.304}, "sites": [["Gd", "2a", 0, 0, 0], ["Bi", "2c", 0.5, 0, 0.5], ["Bi", "4k", 0.25, 0.25, 0.2486], ["V", "2b", 0, 0.5, 0], ["V", "2d", 0, 0, 0.5], ["V", "4k", 0.25, 0.25, 0.7529], ["O", "8l", 0.081, 0.1585, 0.8435], ["O", "8l", 0.081, 0.3407, 0.6616], ["O", "8l", 0.1696, 0.0908, 0.4093], ["O", "8l", 0.1722, 0.4103, 0.0897]], "relaxed_in": "r²SCAN", "starting_structure": "a guess, made by putting other elements into another crystal's structure, and relaxing or resizing it with learned potentials"}, "ground_state": {"method": "r²SCAN", "program": "our DFT code", "energy_above_hull_meV_per_atom": 2, "magnetic_order": "ferromagnetic", "kind_of_order_is_decided_in_this_method": false}, "notes_on_the_results": {"notes": ["The remaining notes are on the crystal's structure and ground state.", "The magnetic order is undecided, since the lowest states are too close to rank with confidence.", "Without spin–orbit coupling, a wide gap in r²SCAN of an oxide of Bi is typically within about 10% of the measured edge of absorption."]}, "run_times": {"this_property": ["Our DFT code, r²SCAN single point with Bader charges (24 atoms, 108 k-points, spin-polarised): 63 s on 16 vCPUs (Intel Xeon)."]}}